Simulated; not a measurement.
{"series": "Ordered monolayers: O–H* + R–SiMe₂(NMe₂) → O–SiMe₂R* + HNMe₂; Si(111), with one OH on each top Si atom; 2.61 molecules per nm²", "what_changes": "the tail", "about": "These values are gathered from the members' own records, and the series may have further members that aren't given here. A pair of members is compared in the methods that have both. The methods disagree on it if two put it in opposite orders, each by more than any stated margin, and it's otherwise too close to tell if one is within that margin. Signs are counted likewise. A percentage is null where the mean size is within the margin. Agreement between methods doesn't show that they're right.", "quantities": [{"quantity": "the energy of the equation, per molecule, in eV", "methods_and_checks": ["Plane-wave PAW DFT in VASP 6.6.1, at 0 K with no vibrations. rev-vdW-DF2 relaxed the structures, and r²SCAN+rVV10, optB88-vdW and BEEF-vdW are single points on those. These calculations missed our marks against measured monolayers, as their changes of work function are off by 69 to 87%, mostly too negative, and their energies are unchecked. A second, harder search of 55 random layers found a packing over 0.1 eV lower for 3 of them, by up to 0.3 eV (16%). It moved their changes of work function, which depend strongly on the packing, by about 0.14 eV (12%) on average, and by up to 1.6 eV."], "members": [{"member": "R = butyl", "rev-vdW-DF2": -1.03, "r²SCAN+rVV10": -1.07, "optB88-vdW": -1.26, "BEEF-vdW": -0.91}, {"member": "R = phenyl", "rev-vdW-DF2": -0.92, "r²SCAN+rVV10": -0.97, "optB88-vdW": -1.16, "BEEF-vdW": -0.64}, {"member": "R = octyl", "rev-vdW-DF2": -1.26, "r²SCAN+rVV10": -1.28, "optB88-vdW": -1.62, "BEEF-vdW": -1.13}, {"member": "R = 1H,1H,2H,2H-perfluorodecyl", "rev-vdW-DF2": -1.37, "r²SCAN+rVV10": -1.49, "optB88-vdW": -1.86, "BEEF-vdW": -1.4}, {"member": "R = dodecyl", "rev-vdW-DF2": -1.58, "r²SCAN+rVV10": -1.59, "optB88-vdW": -2.07, "BEEF-vdW": -1.38}, {"member": "R = octadecyl", "rev-vdW-DF2": -2.08, "r²SCAN+rVV10": -2.13, "optB88-vdW": -2.8, "BEEF-vdW": -1.68}], "agreement": {"margin": 0.1, "all methods": {"on_each_member's_sign": {"agree": 6, "disagree": 0}, "on_each_pair's_order": {"agree": 13, "disagree": 0, "too_close_to_tell": 2}}, "r²SCAN+rVV10 against rev-vdW-DF2": {"on_each_member's_sign": {"agree": 6, "disagree": 0}, "on_each_pair's_order": {"agree": 13, "disagree": 0, "too_close_to_tell": 2}, "mean_difference": -0.0483, "mean_absolute_difference_as_percent_of_the_mean_size": 3.5, "mean_absolute_difference_in_changes_between_members_as_percent_of_their_mean_size": 8.6}, "optB88-vdW against rev-vdW-DF2": {"on_each_member's_sign": {"agree": 6, "disagree": 0}, "on_each_pair's_order": {"agree": 14, "disagree": 0, "too_close_to_tell": 1}, "mean_difference": -0.422, "mean_absolute_difference_as_percent_of_the_mean_size": 30.7, "mean_absolute_difference_in_changes_between_members_as_percent_of_their_mean_size": 44.0}, "BEEF-vdW against rev-vdW-DF2": {"on_each_member's_sign": {"agree": 6, "disagree": 0}, "on_each_pair's_order": {"agree": 14, "disagree": 0, "too_close_to_tell": 1}, "mean_difference": 0.183, "mean_absolute_difference_as_percent_of_the_mean_size": 14.1, "mean_absolute_difference_in_changes_between_members_as_percent_of_their_mean_size": 35.7}}}, {"quantity": "the change of work function, in eV", "methods_and_checks": ["Plane-wave PAW DFT in VASP 6.6.1, at 0 K with no vibrations. rev-vdW-DF2 relaxed the structures, and r²SCAN+rVV10, optB88-vdW and BEEF-vdW are single points on those. These calculations missed our marks against measured monolayers, as their changes of work function are off by 69 to 87%, mostly too negative, and their energies are unchecked. A second, harder search of 55 random layers found a packing over 0.1 eV lower for 3 of them, by up to 0.3 eV (16%). It moved their changes of work function, which depend strongly on the packing, by about 0.14 eV (12%) on average, and by up to 1.6 eV."], "members": [{"member": "R = butyl", "rev-vdW-DF2": -0.18, "r²SCAN+rVV10": -0.15, "optB88-vdW": -0.18, "BEEF-vdW": -0.2}, {"member": "R = phenyl", "rev-vdW-DF2": -0.11, "r²SCAN+rVV10": -0.09, "optB88-vdW": -0.11, "BEEF-vdW": -0.14}, {"member": "R = octyl", "rev-vdW-DF2": -0.2, "r²SCAN+rVV10": -0.17, "optB88-vdW": -0.2, "BEEF-vdW": -0.23}, {"member": "R = 1H,1H,2H,2H-perfluorodecyl", "rev-vdW-DF2": 0.85, "r²SCAN+rVV10": 0.89, "optB88-vdW": 0.85, "BEEF-vdW": 0.83}, {"member": "R = dodecyl", "rev-vdW-DF2": -0.19, "r²SCAN+rVV10": -0.17, "optB88-vdW": -0.19, "BEEF-vdW": -0.22}, {"member": "R = octadecyl", "rev-vdW-DF2": -0.19, "r²SCAN+rVV10": -0.16, "optB88-vdW": -0.19, "BEEF-vdW": -0.22}], "agreement": {"margin": 0.3, "all methods": {"on_each_member's_sign": {"agree": 1, "disagree": 0, "too_close_to_tell": 5}, "on_each_pair's_order": {"agree": 5, "disagree": 0, "too_close_to_tell": 10}}, "r²SCAN+rVV10 against rev-vdW-DF2": {"on_each_member's_sign": {"agree": 1, "disagree": 0, "too_close_to_tell": 5}, "on_each_pair's_order": {"agree": 5, "disagree": 0, "too_close_to_tell": 10}, "mean_difference": 0.0283, "mean_absolute_difference_as_percent_of_the_mean_size": null, "mean_absolute_difference_in_changes_between_members_as_percent_of_their_mean_size": 2.4}, "optB88-vdW against rev-vdW-DF2": {"on_each_member's_sign": {"agree": 1, "disagree": 0, "too_close_to_tell": 5}, "on_each_pair's_order": {"agree": 5, "disagree": 0, "too_close_to_tell": 10}, "mean_difference": 0.0, "mean_absolute_difference_as_percent_of_the_mean_size": null, "mean_absolute_difference_in_changes_between_members_as_percent_of_their_mean_size": 0.0}, "BEEF-vdW against rev-vdW-DF2": {"on_each_member's_sign": {"agree": 1, "disagree": 0, "too_close_to_tell": 5}, "on_each_pair's_order": {"agree": 5, "disagree": 0, "too_close_to_tell": 10}, "mean_difference": -0.0267, "mean_absolute_difference_as_percent_of_the_mean_size": null, "mean_absolute_difference_in_changes_between_members_as_percent_of_their_mean_size": 1.5}}}]}